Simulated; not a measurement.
{"reaction": "MoOF4 + SiCl(OSiH3)3 → MoOClF3 + SiF(OSiH3)3", "site": "SiCl(OSiH3)3 stands for a chloride. The surface is silica.", "what": "Exchange. It breaks Mo–F and Si–Cl, and makes Mo–Cl and Si–F.", "about": "In area-selective deposition, unwanted growth often starts at a few sites or flaws of the surface that should stay bare. This is one first reaction at such a site, of a precursor, a fragment of one, an inhibitor, a co-reactant or a by-product. The second reactant is a small molecule that stands for one site of a surface, and its other groups only cap the bonds that would go on into the solid. It's free in the gas, so it lacks the solid's stiffness, crowding and neighbouring sites, and a cap that bends round and binds can set a value or a trend. Each molecule is taken as a monomer, though some dimerise, as many of Al's do. The entropies and rates are those of two free molecules, so they don't give a chance of sticking to a surface. The reaction was listed by rule, so the same pair may react faster in another way, and its molecules may never have been made. A complex may be held by a cap, and needn't be the lowest. Formulas show which atoms were joined at the start, and no multiple bonds.", "method": {"program": "PySCF 2.15.1, in Gaussian basis sets with density fitting. Elements beyond Kr have scalar-relativistic core potentials, and lighter ones no relativity.", "search": "The learned potential OrbMol-v2 searched each molecule's shapes, conformers and spins. It sought the path from random guesses with the bonds half made, and by drawing the free molecules together, and followed each saddle down on both sides. Isomers of one complex are taken to interconvert freely.", "structures": "The lowest few forms of each molecule and the lowest path's saddles were relaxed in ωB97X-D3(BJ), in def2-TZVP with def2-SVP on C and H. So were that path's intermediates, and the reactants' complex and the deepest one where the potential binds them by over 34 kJ/mol, in one whole spin. That functional also gave the harmonic vibrations (by finite differences), the dipoles, the Mayer bond orders and the Hirshfeld charges, whose free atoms are spherical, spin-restricted Hartree–Fock ones.", "energies": "Single points on those structures in def2-TZVPD, with no counterpoise correction. ωB97M-V is the main method, and each molecule has the spin that is lowest in it. Open shells are unrestricted, and so is a singlet saddle, pair's complex or molecule with a partly filled d shell, where ωB97X-D3(BJ) finds that lower. Those states were tested for stability only in that functional, from which the others start. The d⁰ molecules of Cr, Ru and Os were tested too, unless a doubt says otherwise, but are taken as open shells only where all four functionals prefer that by 8 kJ/mol or more, since exact exchange favours it. Other singlet molecules are restricted and untested. r²SCAN has no exact exchange, and usually puts barriers too low. Spin–orbit coupling is left out, but for the levels of free O, OH and halogen atoms, which are from separate first-order PBE0 runs in our DFT code.", "CCSD(T)": "On restricted Hartree–Fock orbitals with a frozen core, in def2-TZVPP, plus MP2's change on going to def2-QZVPP. It isn't extrapolated to a complete basis. Transition metals' outer s and p shells, and the d shells of Ga to Br and In to I, are correlated in these valence bases with no counterpoise correction, which overbinds their saddles and complexes (by up to 26 kJ/mol, or 39%, in a few tests in MP2).", "thermal_terms": "Ideal gases at 1 bar, of rigid rotors with unscaled harmonic vibrations, each in one conformer. The entropy of modes under about 100 cm⁻¹ is damped by Grimme's formula. All the methods share these terms.", "rates": "Transition-state theory from the free reactants over each saddle, with Eckart's tunnelling. That is in series with their meeting, as hard spheres 5 Å across, and with the products' parting, by detailed balance with such a meeting (or for a single product, with its falling apart at kT/h). They're forward rates, in the limit of high pressure, with any complex in a steady state. An error of 10 kJ/mol changes one eightfold at 300 °C. The shared entropies' error can be tenfold too, and isn't in the spread."}, "known_errors": ["Against measurements on small molecules, ωB97M-V missed three of our five marks. Its reaction enthalpies are off by 7 kJ/mol on average (8%) in 27 cases with no transition metal, which passed, and by 20 (24%) in 14 with one, which missed. Its 16 rates of abstraction are off threefold on average, which passed. Its 12 other rates are off twentyfold, and their changes between like cases by 106%, which missed. The worst are its only two of transition metals: Ti(NMe2)4 with NH3 is ten million times too slow, for no known reason, and Fe(CO)4 with H2, which changes spin, 20,000 times too fast. Its 20 activation energies are off by 7 kJ/mol (42%), which missed. In that order CCSD(T), which lacks that Ti case, is off by 6%, 16%, elevenfold, eightfold and 21%. Four more cases have no calculated rate. Nearly all the rates are of silanes and germanes, and none is of Mo, W, Ru, Rh or Ir, nor of an exchange between centres, a silylation, an addition to an oxo or a transfer of O.", "In 47 random cases with a rate, most of them small, a separate search from other random starts gave one over ten times higher in 1 (2%), by 300,000 times, and over ten times lower in 2.", "DFT refines only the potential's lowest saddle for a stage, unless that fails. ", "No site's model was checked against a measurement on a surface. So a small difference between two sites may be chance."], "molecules": {"MoOF4": {"spin": "singlet", "reacting_bonds": ["Mo–F 1.84 Å, order 0.90"], "charges_e": ["Mo +1.13"], "dipole_D": 0.24, "symmetry_number": 4}, "SiCl(OSiH3)3": {"spin": "singlet", "reacting_bonds": ["Si–Cl 2.06 Å, order 1.12"], "charges_e": ["Si +0.57"], "dipole_D": 0.12, "symmetry_number": 3}, "MoOClF3": {"spin": "singlet", "reacting_bonds": ["Mo–Cl 2.26 Å, order 1.08"], "charges_e": ["Mo +1.05"], "dipole_D": 0.51, "symmetry_number": 1}, "SiF(OSiH3)3": {"spin": "singlet", "reacting_bonds": ["Si–F 1.58 Å, order 1.22"], "charges_e": ["Si +0.63"], "dipole_D": 2.32, "symmetry_number": 3}}, "reaction_enthalpy_at_298_K_kJ_mol": {"ωB97M-V": -29.0, "PW6B95-D3(BJ)": -38.0, "PBE0-D3(BJ)": -32.1, "r²SCAN-D4": -31.7, "CCSD(T)": -39.5, "range": "10.5 kJ/mol, 31% of their mean size", "signs": "agree"}, "of_which_zero_point_kJ_mol": 1.5, "reaction_entropy_at_298_K_J_mol_K": 2.3, "ωB97M-V_reaction_free_energy_at_1_bar_kJ_mol": {"100 °C": -30.2, "200 °C": -31.0, "300 °C": -31.9, "400 °C": -32.9}, "paths": [{"whole_spin": "singlet", "tries": 224, "path": "The lowest found. A lower one may exist.", "stages": [{"saddle_between": "the reactants' complex and the products' complex, by descents on the potential, whose saddle is like this one", "imaginary_mode_cm-1": "91i", "enthalpy_over_the_free_reactants_at_298_K_kJ_mol": {"ωB97M-V": 53.0, "PW6B95-D3(BJ)": 47.6, "PBE0-D3(BJ)": 59.1, "r²SCAN-D4": 55.8, "range": "11.5 kJ/mol, 21% of their mean size", "signs": "agree"}, "of_which_zero_point_kJ_mol": 4.0, "entropy_at_298_K_J_mol_K": -206.3, "parting": ["Mo–F 2.11 Å, order 0.33", "Si–Cl 2.29 Å, order 0.60"], "forming": ["Mo–Cl 2.46 Å, order 0.70", "Si–F 1.94 Å, order 0.46"], "charge_on_the_first_reactants_atoms_e": 0.04, "structure_Å": "Mo 0.00 0.00 0.00; F 0.50 1.65 0.59; F 1.71 -0.18 -1.23; F 1.11 -0.85 1.17; F -0.67 0.68 -1.57; O -1.42 -0.32 0.75; Si 4.41 -1.02 -0.91; H 5.69 -1.77 -0.96; H 3.98 -0.85 0.49; H 4.58 0.30 -1.57; O 3.31 -1.93 -1.75; Si 1.84 -1.72 -2.40; Cl -0.04 -2.15 -1.18; O 1.62 -3.19 -3.09; Si 2.49 -4.58 -2.97; H 2.60 -5.00 -1.55; H 3.84 -4.41 -3.55; H 1.75 -5.62 -3.74; O 1.58 -0.72 -3.63; Si 1.39 0.83 -4.16; H 2.23 0.98 -5.38; H 1.84 1.80 -3.13; H -0.03 1.06 -4.50"}], "lowest_complexes_found": [{"what": "the products' complex", "enthalpy_over_the_free_reactants_at_298_K_kJ_mol": {"ωB97M-V": -79.0, "PW6B95-D3(BJ)": -89.3, "PBE0-D3(BJ)": -74.8, "r²SCAN-D4": -80.0, "range": "14.5 kJ/mol, 18% of their mean size", "signs": "agree"}, "entropy_at_298_K_J_mol_K": -174.4, "parting": ["Mo–F 2.46 Å, order 0.16", "Si–Cl 4.11 Å, order 0.00"], "forming": ["Mo–Cl 2.27 Å, order 1.11", "Si–F 1.63 Å, order 0.93"], "charge_on_the_first_reactants_atoms_e": -0.01}, {"what": "the reactants' complex", "enthalpy_over_the_free_reactants_at_298_K_kJ_mol": {"ωB97M-V": -54.1, "PW6B95-D3(BJ)": -56.4, "PBE0-D3(BJ)": -45.0, "r²SCAN-D4": -47.8, "range": "11.4 kJ/mol, 22% of their mean size", "signs": "agree"}, "entropy_at_298_K_J_mol_K": -198.3, "parting": ["Mo–F 1.85 Å, order 0.87", "Si–Cl 2.03 Å, order 1.19"], "forming": ["Mo–Cl 4.57 Å, order 0.00", "Si–F 3.09 Å, order 0.00"], "other_bonds_between_the_two": ["Mo–O 2.44 Å, order 0.21"], "charge_on_the_first_reactants_atoms_e": -0.02}]}], "rates": {"°C": [100, 200, 300, 400], "log10_rate_constant_cm3_per_molecule_and_s": {"ωB97M-V": [-24.6, -22.7, -21.5, -20.6], "PW6B95-D3(BJ)": [-23.8, -22.1, -21.0, -20.2], "PBE0-D3(BJ)": [-25.4, -23.4, -22.1, -21.1], "r²SCAN-D4": [-25.0, -23.0, -21.7, -20.8], "range": [1.6, 1.3, 1.1, 0.9]}, "ωB97M-V_log10_chance_per_collision": [-14.9, -13.1, -11.9, -11.1], "ωB97M-V_limited_at_300_°C_by": "a saddle", "ωB97M-V_tunnelling_factor_at_the_highest_saddle": [1.0, 1.0, 1.0, 1.0]}, "run_times": ["search over shapes, conformers and spins, with the learned potential OrbMol-v2, 4 runs (6 to 17 atoms): 16 to 50 s each on 4 vCPUs (AMD EPYC, Intel Xeon).", "ωB97X-D3(BJ) relaxations and vibrations, and single points in four functionals, in PySCF, 2 runs (6 atoms): 175 to 208 s each on 8 vCPUs (AMD EPYC).", "ωB97X-D3(BJ) relaxations and vibrations, and single points in four functionals, in PySCF, 2 runs (17 atoms): 846 to 857 s each on 16 vCPUs (AMD EPYC).", "search for a reaction's path, with the learned potential OrbMol-v2, 2 runs (23 atoms): 1,068 to 1,284 s each on 16 vCPUs (AMD EPYC).", "ωB97X-D3(BJ) saddle search and vibrations, and single points in four functionals, in PySCF (23 atoms): 2,661 s on 32 vCPUs (AMD EPYC).", "ωB97X-D3(BJ) relaxation of a complex, its vibrations, and single points in four functionals, in PySCF, 2 runs (23 atoms): 4,179 to 4,853 s each on 32 vCPUs (AMD EPYC).", "CCSD(T) in a triple-zeta basis, and MP2 in that and a quadruple-zeta one, in PySCF, 2 runs (6 atoms): 485 to 752 s each on 8 vCPUs (AMD EPYC).", "CCSD(T) in a triple-zeta basis, and MP2 in that and a quadruple-zeta one, in PySCF, 2 runs (17 atoms): 2,468 to 2,596 s each on 32 vCPUs (AMD EPYC)."]}